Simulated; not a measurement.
{"property": "how strain changes a point defect's energies", "host": "zinc-blende ZnS", "formula": "ZnS", "defect": "Al on a site of Zn paired with a vacancy of Zn", "symbol": "Al_Zn–v_Zn", "method": "Plane-wave PAW DFT, in a supercell of 256 sites with one k-point away from Γ, Gaussian smearing of 0.01 eV and no symmetry, at 0 K and without vibrations, dispersion or spin–orbit coupling. Each charge starts from its own lowest site, structure and spin, which a search of many sites, rebonded shapes and random moves had found in r²SCAN and HSE06, without strain and with an older build. HSE06 relaxed the atoms to 0.005 eV/Å without strain, and to 0.01 at each strain of the series. DD-r²SCAN and r²SCAN each moved the atoms again, without strain. Each method has its own lattice and elastic constants, and its cutoff's middle is 390 eV in HSE06, 450 eV in DD-r²SCAN and 450 eV in r²SCAN. DD-r²SCAN is a dielectric-dependent global hybrid on r²SCAN, whose 18.4% of exact exchange is the inverse of r²SCAN's optical permittivity. G₀W₀ gives only the slope of the host's gap, on r²SCAN's orbitals and lattice and among 6×6×6 k-points. Each relaxed cell was searched for lower electronic states. A strained one starts from the unstrained structure and magnetic order, so another form may come lower under strain. Dipoles come from the stress less the perfect supercell's, averaged over the defect's own symmetry. Charged formation energies have Kumagai and Oba's correction, with r²SCAN's static permittivity and its slope in the strain. Their dipoles take the band edge's own slope, in place of the program's estimated offset.", "known_error": "Against measurements, and as a share of their mean size, HSE06 missed the volumes of 12 dopants in Si, Ge, GaAs and diamond by 20% on average, the pressure shifts of 16 levels in Si, Ge, GaAs and InP by 19%, and the traceless dipoles of 6 defects in Si and diamond by 26%, with every clear sign right. Most of those levels' shifts are largely the band's own. No other host was checked, and so no oxide or nitride.", "definitions": "Strain and stress are positive in tension. The conventional cell's a lies along x and its b in the plane of x and y, and tensors are listed as xx, yy, zz, yz, xz and xy. The elastic dipole is minus the formation energy's slope in the strain, with the atoms' chemical potentials fixed. The relaxation volume is that energy's slope in the pressure, where 1 Å³ is 6.24 meV/GPa. It's the crystal's change of volume at a fixed number of sites. An atom's listed neighbours are only its nearest, and may leave out bonds that are over about a tenth longer. So these volumes and the series leave out the new site that a vacancy's atom may take elsewhere, which its formation volume and enthalpy would include. A charged defect's values depend on where its electrons go, and have the Fermi level tied to the valence band's top unless they name the conduction band. Where a strain splits either edge, dipoles and slopes take its mean, while the series takes the highest valence state and the lowest conduction one. Under biaxial strain the crystal is a film on the named plane with a free face, and under uniaxial stress a bar along the named direction with free sides, both by linear elasticity. Slopes are for the printed orientation under each equivalent plane or direction. The series takes at each sign the one that lowers the energy most, as if the defect could turn.", "notes": ["By the search it can also take the charge +1, at which it wasn't strained."], "host_crystal": {"space_group": "F-43m", "a_b_c_Å": {"HSE06": [5.425, 5.425, 5.425], "DD-r²SCAN": [5.393, 5.393, 5.393], "r²SCAN": [5.39, 5.39, 5.39]}, "volume_per_atom_Å3": {"HSE06": 19.96, "DD-r²SCAN": 19.61, "r²SCAN": 19.58}, "bulk_modulus_GPa": {"HSE06": 75, "DD-r²SCAN": 80, "r²SCAN": 79}, "elastic_constants_in_HSE06_GPa": {"C11": 103, "C12": 61, "C44": 48}, "band_gap_eV": {"HSE06": 3.28, "DD-r²SCAN": 3.93, "r²SCAN": 2.71}, "gap_under_pressure_meV_per_GPa": {"HSE06": 63.2, "DD-r²SCAN": 61.6, "r²SCAN": 58.5, "G₀W₀": 63.8}, "dipole_to_add_per_unit_charge_for_the_conduction_band_in_HSE06_eV": [4.7, 4.7, 4.7, 0.0, 0.0, 0.0]}, "states": [{"charge": -1, "net_spin_μB": 0, "structure_in_HSE06": {"point_group_within_0.04_Å": "m", "in_words": "One Al has 4 S at 2.21 to 2.30 Å, and lies on a site of Zn, which in the perfect crystal has 4 neighbours at a mean 2.35 Å. A site of Zn, which in the perfect crystal has 4 neighbours at a mean 2.35 Å, is empty, with 4 S at 2.27 to 2.36 Å from its middle.", "nearest_atoms_Å": ["Al 1.34 -1.34 -0.02", "S 0.05 -0.05 -1.27", "S -2.66 0.04 1.32", "S -0.04 2.66 1.32", "S -2.65 2.65 -1.29", "S 0.06 -2.68 1.33", "S 2.68 -0.06 1.33", "S 2.70 -2.70 -1.29"]}, "Bader_charges_and_volumes_in_HSE06": "Al +2.33 e and 5.4 Å³; the perfect host's S -0.98 e and 26.7 Å³; the perfect host's Zn +0.98 e and 13.2 Å³", "elastic_dipole_eV": {"HSE06": [-3.8, -3.8, -4.3, 0.0, 0.0, -0.3], "DD-r²SCAN": [-4.3, -4.3, -4.7, 0.0, 0.0, -0.3], "r²SCAN": [-4.3, -4.3, -4.7, 0.0, 0.0, -0.3]}, "relaxation_volume_Å3": {"HSE06": -8.5, "DD-r²SCAN": -8.8, "r²SCAN": -9.0}, "relaxation_volume_with_the_Fermi_level_at_the_conduction_band_Å3": {"HSE06": -18.7, "DD-r²SCAN": -18.6, "r²SCAN": -18.4}, "slopes_of_the_formation_energy": {"meV_per_%_of_biaxial_strain": {"(0 0 1)": {"HSE06": 26, "DD-r²SCAN": 29, "r²SCAN": 30}, "(0 1 0), (1 0 0)": {"HSE06": 36, "DD-r²SCAN": 38, "r²SCAN": 38}}, "meV_per_%_of_strain_under_uniaxial_stress": {"[1 1 0]": {"HSE06": 17, "DD-r²SCAN": 18, "r²SCAN": 18}, "[1 -1 0]": {"HSE06": 10, "DD-r²SCAN": 12, "r²SCAN": 13}, "[1 0 -1], [0 1 1], [0 1 -1], [1 0 1]": {"HSE06": 18, "DD-r²SCAN": 19, "r²SCAN": 20}}}}], "agreement_of_the_methods": "Each of the defect's volumes and slopes has 3 methods. Of the 7 that aren't close to zero, they agree on every sign, and their range is a median 6% of the largest size.", "series_in_HSE06": {"hydrostatic_pressure": {"volume_change_%": [-1.5, 0.0, 1.5], "pressure_GPa": [1.16, 0.0, -1.09], "band_gap_eV": [3.355, 3.284, 3.213], "charge_-1": {"change_in_formation_energy_meV": [-70, 0, 53], "mean_distance_from_Al_to_its_4_nearest_S_Å": [2.269, 2.277, 2.284], "mean_distance_from_an_empty_site_of_Zn_to_its_neighbours_Å": [2.252, 2.292, 2.334]}}, "biaxial_strain_on_(0 0 1)_unless_another_is_named": {"strain_%": [-2.0, -1.0, 0.0, 1.0, 2.0], "stress_GPa": [-1.97, -0.95, 0.0, 0.9, 1.75], "volume_change_per_unit_strain": 0.82, "band_gap_eV": [3.3, 3.295, 3.284, 3.194, 3.108], "rise_of_the_valence_top_beyond_its_mean_slope_meV": [58, 27, 0, 50, 95], "what_spin–orbit_coupling_would_add_to_that_rise_meV": [-1, -1, 0, -14, -19], "charge_-1": {"plane": ["(0 1 0)", "(0 1 0)", null, "(0 0 1)", "(0 0 1)"], "change_in_formation_energy_meV": [-152, -69, 0, -28, -63], "mean_distance_from_Al_to_its_4_nearest_S_Å": [2.267, 2.272, 2.277, 2.28, 2.283], "mean_distance_from_an_empty_site_of_Zn_to_its_neighbours_Å": [2.252, 2.272, 2.292, 2.316, 2.341]}}, "uniaxial_stress_along_[1 1 0]_unless_another_is_named": {"strain_%": [-1.0, 0.0, 1.0], "stress_GPa": [-0.96, 0.0, 0.93], "volume_change_per_unit_strain": 0.42, "band_gap_eV": [3.26, 3.284, 3.237], "rise_of_the_valence_top_beyond_its_mean_slope_meV": [42, 0, 25], "what_spin–orbit_coupling_would_add_to_that_rise_meV": [-13, 0, -5], "charge_-1": {"direction": ["[1 0 -1]", null, "[1 -1 0]"], "change_in_formation_energy_meV": [-63, 0, -18], "mean_distance_from_Al_to_its_4_nearest_S_Å": [2.274, 2.277, 2.278], "mean_distance_from_an_empty_site_of_Zn_to_its_neighbours_Å": [2.282, 2.292, 2.306]}}}, "run_times": ["HSE06 relaxation and search for lower states of the perfect supercell, in the DFT code (256 atoms): 50 s on one H200.", "HSE06 relaxation and search for lower states, in the DFT code (255 atoms): 58 s on one H100.", "HSE06 relaxations and searches for lower states under strain of the perfect supercell, in the DFT code, 5 runs (256 atoms): 87 to 180 s each on one H200.", "HSE06 relaxations and searches for lower states under strain, in the DFT code (255 atoms): 409 s on one H100.", "DD-r²SCAN relaxation and search for lower states of the perfect supercell, in the DFT code (256 atoms): 86 s on one H200.", "DD-r²SCAN relaxation and search for lower states, in the DFT code (255 atoms): 86 s on one H100.", "r²SCAN relaxation and search for lower states of the perfect supercell, in the DFT code (256 atoms): 191 s on 32 vCPUs (AMD EPYC).", "r²SCAN relaxation and search for lower states, in the DFT code (255 atoms): 220 s on 32 vCPUs (Intel Xeon 6975P-C)."]}